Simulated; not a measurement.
{"series": "Light impurities in TiAl₃, at Ti vacancies", "what_changes": "the guest", "about": "These values are gathered from the members' own records, and the series may have further members that aren't given here. A pair of members is compared in the methods that have both. The methods disagree on it if two put it in opposite orders, each by more than any stated margin, and it's otherwise too close to tell if one is within that margin. Signs are counted likewise. A percentage is null where the mean size is within the margin. Agreement between methods doesn't show that they're right.", "quantities": [{"quantity": "the static solution energy from the guest's element, with the removed atom going to its own pure element, in eV", "methods_and_checks": ["Calculated in VASP, in an ideal crystal, at r²SCAN's structures, which began from learned potentials' searches. The other methods are single points. We found no sound measurement for this sort of guest and host, so these values are unchecked."], "members": [{"member": "H", "note": "The guest's element is taken as H₂ gas. The guest is hardly bound, or repelled, at the places tried near that vacancy, and one further off may bind it more.", "r²SCAN": 2.94, "r²SCAN+rVV10": 2.96, "PBEsol": 2.64, "RPBE": 2.75}, {"member": "He", "note": "The guest's element is taken as He gas.", "r²SCAN": 3.7, "r²SCAN+rVV10": 3.72, "PBEsol": 3.41, "RPBE": 3.4}, {"member": "B", "note": "The guest's element is taken as α-rhombohedral B. That vacancy isn't a plain one: with the guest a host atom leaves its site. The guest is hardly bound, or repelled, at the places tried near that vacancy, and one further off may bind it more.", "r²SCAN": 3.57, "r²SCAN+rVV10": 3.57, "PBEsol": 3.32, "RPBE": 3.23}, {"member": "C", "note": "The guest's element is taken as diamond, which is not its standard state. The guest is hardly bound, or repelled, at the places tried near that vacancy, and one further off may bind it more.", "r²SCAN": 3.45, "r²SCAN+rVV10": 3.52, "PBEsol": 3.48, "RPBE": 3.22}, {"member": "N", "note": "The guest's element is taken as N₂ gas.", "r²SCAN": 1.67, "r²SCAN+rVV10": 1.6, "PBEsol": 1.5, "RPBE": 1.93}, {"member": "O", "note": "The guest's element is taken as O₂ gas.", "r²SCAN": -0.59, "r²SCAN+rVV10": -0.64, "PBEsol": -0.65, "RPBE": -0.33}, {"member": "F", "note": "The guest's element is taken as F₂ gas.", "r²SCAN": -0.32, "r²SCAN+rVV10": -0.35, "PBEsol": -0.34, "RPBE": -0.18}, {"member": "P", "note": "The guest's element is taken as P₂ gas, which is not its standard state. That vacancy isn't a plain one: with the guest a host atom takes another element's site.", "r²SCAN": 0.99, "r²SCAN+rVV10": 0.78, "PBEsol": 0.39, "RPBE": 1.08}, {"member": "S", "note": "The guest's element is taken as S₂ gas, which is not its standard state. That vacancy isn't a plain one: with the guest a host atom takes another element's site.", "r²SCAN": 1.53, "r²SCAN+rVV10": 1.33, "PBEsol": 0.83, "RPBE": 1.56}, {"member": "Cl", "note": "The guest's element is taken as Cl₂ gas. That vacancy isn't a plain one: with the guest a host atom takes another element's site.", "r²SCAN": 3.11, "r²SCAN+rVV10": 2.94, "PBEsol": 2.57, "RPBE": 3.12}, {"member": "Ar", "note": "The guest's element is taken as Ar gas. In the lowest interstitial at least one of the host's atoms has left its own site, which may take a high barrier. The values assume that such an atom stays near, though it may go off altogether and leave the guest with a vacancy. By the quicker settings, the guest in the undisturbed crystal lies about 1.5 eV higher, and would have a higher solution energy, a stronger binding to vacancies and perhaps a lower barrier, by up to that much. Its own record lists a doubt.", "r²SCAN": 7.75, "r²SCAN+rVV10": 7.62, "PBEsol": 6.97, "RPBE": 7.37}, {"member": "Br", "note": "The guest's element is taken as Br₂ gas, which is not its standard state. That vacancy isn't a plain one: with the guest a host atom takes another element's site.", "r²SCAN": 3.84, "r²SCAN+rVV10": 3.64, "PBEsol": 3.12, "RPBE": 3.78}, {"member": "I", "note": "The guest's element is taken as I₂ gas, which is not its standard state. In the lowest interstitial at least one of the host's atoms has left its own site, which may take a high barrier. The values assume that such an atom stays near, though it may go off altogether and leave the guest with a vacancy. That vacancy isn't a plain one: with the guest a host atom takes another element's site. Its own record lists a doubt.", "r²SCAN": 4.71, "r²SCAN+rVV10": 4.46, "PBEsol": 3.86, "RPBE": 4.58}], "agreement": {"margin": 0.03, "all methods": {"on_each_member's_sign": {"agree": 13, "disagree": 0}, "on_each_pair's_order": {"agree": 72, "disagree": 6}}, "r²SCAN+rVV10 against r²SCAN": {"on_each_member's_sign": {"agree": 13, "disagree": 0}, "on_each_pair's_order": {"agree": 76, "disagree": 1, "too_close_to_tell": 1}, "mean_difference": -0.0923, "mean_absolute_difference_as_percent_of_the_mean_size": 3.7, "mean_absolute_difference_in_changes_between_members_as_percent_of_their_mean_size": 5.0}, "PBEsol against r²SCAN": {"on_each_member's_sign": {"agree": 13, "disagree": 0}, "on_each_pair's_order": {"agree": 72, "disagree": 6}, "mean_difference": -0.404, "mean_absolute_difference_as_percent_of_the_mean_size": 13.9, "mean_absolute_difference_in_changes_between_members_as_percent_of_their_mean_size": 14.6}, "RPBE against r²SCAN": {"on_each_member's_sign": {"agree": 13, "disagree": 0}, "on_each_pair's_order": {"agree": 77, "disagree": 0, "too_close_to_tell": 1}, "mean_difference": -0.0646, "mean_absolute_difference_as_percent_of_the_mean_size": 6.3, "mean_absolute_difference_in_changes_between_members_as_percent_of_their_mean_size": 10.4}}}, {"quantity": "the static binding energy of an interstitial guest to the vacancy, positive where they attract, in eV", "methods_and_checks": ["Calculated in VASP, in an ideal crystal, at r²SCAN's structures, which began from learned potentials' searches. The other methods are single points. We found no sound measurement for this sort of guest and host, so these values are unchecked."], "members": [{"member": "H", "note": "The guest is hardly bound, or repelled, at the places tried near that vacancy, and one further off may bind it more.", "r²SCAN": -0.07, "r²SCAN+rVV10": -0.08, "PBEsol": -0.09, "RPBE": -0.07}, {"member": "He", "r²SCAN": 2.52, "r²SCAN+rVV10": 2.54, "PBEsol": 2.36, "RPBE": 2.48}, {"member": "B", "note": "That vacancy isn't a plain one: with the guest a host atom leaves its site. The guest is hardly bound, or repelled, at the places tried near that vacancy, and one further off may bind it more.", "r²SCAN": 0.09, "r²SCAN+rVV10": 0.13, "PBEsol": 0.22, "RPBE": 0.07}, {"member": "C", "note": "The guest is hardly bound, or repelled, at the places tried near that vacancy, and one further off may bind it more.", "r²SCAN": -0.37, "r²SCAN+rVV10": -0.37, "PBEsol": -0.48, "RPBE": -0.4}, {"member": "N", "r²SCAN": 0.16, "r²SCAN+rVV10": 0.15, "PBEsol": 0.0, "RPBE": 0.11}, {"member": "O", "r²SCAN": 1.06, "r²SCAN+rVV10": 1.06, "PBEsol": 0.92, "RPBE": 0.99}, {"member": "F", "r²SCAN": 1.61, "r²SCAN+rVV10": 1.63, "PBEsol": 1.63, "RPBE": 1.6}, {"member": "P", "note": "That vacancy isn't a plain one: with the guest a host atom takes another element's site.", "r²SCAN": 2.21, "r²SCAN+rVV10": 2.29, "PBEsol": 2.43, "RPBE": 2.15}, {"member": "S", "note": "That vacancy isn't a plain one: with the guest a host atom takes another element's site.", "r²SCAN": 2.6, "r²SCAN+rVV10": 2.7, "PBEsol": 2.59, "RPBE": 2.36}, {"member": "Cl", "note": "That vacancy isn't a plain one: with the guest a host atom takes another element's site.", "r²SCAN": 3.3, "r²SCAN+rVV10": 3.38, "PBEsol": 3.23, "RPBE": 3.06}, {"member": "Ar", "note": "In the lowest interstitial at least one of the host's atoms has left its own site, which may take a high barrier. The values assume that such an atom stays near, though it may go off altogether and leave the guest with a vacancy. By the quicker settings, the guest in the undisturbed crystal lies about 1.5 eV higher, and would have a higher solution energy, a stronger binding to vacancies and perhaps a lower barrier, by up to that much. Its own record lists a doubt.", "r²SCAN": 3.38, "r²SCAN+rVV10": 3.45, "PBEsol": 3.7, "RPBE": 3.37}, {"member": "Br", "note": "That vacancy isn't a plain one: with the guest a host atom takes another element's site.", "r²SCAN": 3.54, "r²SCAN+rVV10": 3.64, "PBEsol": 3.71, "RPBE": 3.32}, {"member": "I", "note": "In the lowest interstitial at least one of the host's atoms has left its own site, which may take a high barrier. The values assume that such an atom stays near, though it may go off altogether and leave the guest with a vacancy. That vacancy isn't a plain one: with the guest a host atom takes another element's site. Its own record lists a doubt.", "r²SCAN+rVV10": 3.23, "PBEsol": 3.26, "RPBE": 2.99}]}]}